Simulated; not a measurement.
{"formula": "Ga2AlSb3", "space_group": "I-4m2", "property": "pair of antisites", "of": {"defect": "Al and Ga on each other's sites", "charge": 0}, "method": {"name": "r²SCAN+rVV10 supercell, relaxed in a fixed cell", "program": "dft", "known_error": "It wasn't checked against measurement; in our tests larger cells changed it by up to 0.52 eV, and may change it by more where the two atoms aren't neighbours or leave their sites."}, "notes": ["Two nearby atoms of unlike elements, from among Al, Ga and Sb, were exchanged in a supercell of 60 atoms that repeats every 11.5 Å, and all atoms were relaxed in the fixed cell.", "Only the neutral defect was calculated, though in a crystal with a gap a charged one may cost less.", "An element's sites are numbered in the order in which the structure lists them.", "The values leave out spin–orbit coupling.", "The remaining notes are on the crystal's structure and ground state.", "Without spin–orbit coupling, a narrow gap in r²SCAN+rVV10 of a compound of Sb, Te, Hg or Tl can be too wide as well as too narrow.", "With spin–orbit coupling a gap in r²SCAN+rVV10 is usually too narrow, so it needn't be nearer the real one than the gap without."], "structure": {"cell": {"a": 4.329, "c": 18.37}, "sites": [["Ga", "4e", 0, 0, 0.3328], ["Al", "2a", 0, 0, 0], ["Sb", "2c", 0, 0.5, 0.25], ["Sb", "4f", 0, 0.5, 0.584]], "relaxed_in": "r²SCAN+rVV10", "starting_structure": "a guess, made by putting other elements into another crystal's structure, and relaxing or resizing it with learned potentials"}, "values": {"energy_to_exchange_two_nearby_atoms_eV": 0.0}, "ground_state": {"method": "r²SCAN+rVV10", "program": "dft", "energy_above_hull_meV_per_atom": 3, "magnetic_order": "none"}, "notes_on_the_results": {"notes": ["The cheapest pair is Al–Ga (4.34 Å), whose exchange takes 0.00 eV.", "The mean distance to the atoms that were nearest to each site goes from 2.66 to 2.64 Å with Ga on Al's site (4 Sb) and from 2.65 to 2.66 Å with Al on Ga's site (4 Sb).", "The crystal's gap in r²SCAN+rVV10 is 0.84 eV, and the swap leaves no level deep in it, and no free electrons or holes.", "A learned potential (PET-OMat) gave DFT its first guess, and found no other low minimum by pushing the atoms around this pair, leaving aside any in which it goes back. Further pairs were relaxed only with that potential, which puts Ga–Sb1 (2.65 Å), Ga–Sb2 (2.65 Å), Al–Sb2 (2.66 Å) and Al–Sb1 (5.08 Å) higher, though it can misrank them."]}, "run_times": {"this_property": ["The learned potential PET-OMat, relaxations of a supercell with an antisite pair (60 atoms, 5 defect positions): 24 s on 16 vCPUs (AMD EPYC).", "r²SCAN+rVV10 relaxation in a fixed cell, 2 runs (60 atoms, 8 k-points, 4 steps): 42 to 47 s each on 16 vCPUs (AMD EPYC).", "r²SCAN+rVV10 single point, 3 runs (60 atoms): from 38 s (8 k-points, spin-polarised) to 90 s (24 k-points) on 16 vCPUs (AMD EPYC), summing to 3.2 min.", "r²SCAN+rVV10 single point, 2 runs (6 atoms): 14 s (80 k-points) and 32 s (240 k-points) on 4 vCPUs (AMD EPYC).", "Together these used 84 vCPU-minutes.", "Its runs, timed or not, include those on the perfect crystal."]}}